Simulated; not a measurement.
{"formula": "CaBi2B4O10", "space_group": "P-1", "property": "elastic stiffness", "method": {"name": "r²SCAN, from the stresses under strains of about 1% with the atoms relaxed, at 0 K", "program": "dft", "known_error": "In our tests of r²SCAN on semiconductors and insulators without moments, the bulk modulus was typically 6% from the measured one (167 crystals), and the shear modulus 4%, mostly too high (57)."}, "notes": ["The constants are the independent ones, in Voigt's notation, with x along a and y in the plane of a and b.", "The first three moduli are a polycrystal's, as Hill's means of Reuss's and Voigt's bounds, and they give the sound speeds and the Debye temperature. The hydrostatic bulk modulus is a single crystal's, in the limit of zero pressure. The minimum conductivity is Cahill's estimate of what vibrations alone would carry in the same solid fully disordered, at high temperature, and isn't the crystal's.", "An elastically stable crystal can still have unstable vibrations.", "The values leave out spin–orbit coupling.", "The remaining notes are on the crystal's structure and ground state.", "With spin–orbit coupling a gap in r²SCAN is usually too narrow, so it needn't be nearer the real one than the gap without."], "caution": "Some of these results are doubtful; see the notes after them.", "structure": {"cell": {"a": 6.651, "b": 6.867, "c": 9.566, "alpha": 93.68, "beta": 108.69, "gamma": 100.78}, "sites": [["Ca", "2i", 0.0331, 0.3754, 0.1727], ["Bi", "2i", 0.2613, 0.8694, 0.3286], ["Bi", "2i", 0.3059, 0.4689, 0.6002], ["B", "2i", 0.1473, 0.8826, 0.6331], ["B", "2i", 0.204, 0.1786, 0.8309], ["B", "2i", 0.3891, 0.6998, 0.0627], ["B", "2i", 0.4063, 0.2561, 0.1055], ["O", "2i", 0.0652, 0.3056, 0.7518], ["O", "2i", 0.0728, 0.6775, 0.6074], ["O", "2i", 0.1112, 0.9684, 0.7577], ["O", "2i", 0.1967, 0.6522, 0.0814], ["O", "2i", 0.2181, 0.1856, 0.989], ["O", "2i", 0.2453, 0.988, 0.5479], ["O", "2i", 0.3524, 0.6112, 0.4114], ["O", "2i", 0.3945, 0.6946, 0.918], ["O", "2i", 0.4044, 0.2911, 0.2456], ["O", "2i", 0.4214, 0.2443, 0.8199]], "relaxed_in": "r²SCAN", "starting_structure": "a guess, made by putting other elements into another crystal's structure, and relaxing or resizing it with learned potentials"}, "values": {"bulk_modulus_GPa": 65.2, "shear_modulus_GPa": 29.3, "young_modulus_GPa": 76.4, "poisson_ratio": 0.3, "elastically_stable": true, "elastic_constants_GPa": {"C11": 152, "C12": 36.1, "C13": 47.6, "C22": 82.4, "C23": 39.0, "C33": 143, "C44": 21.1, "C55": 46.6, "C66": 30.5, "C14": 12.0, "C15": 0.7, "C16": 7.4, "C24": -0.9, "C25": 4.2, "C26": -5.6, "C34": 18.3, "C35": 9.4, "C36": -0.2, "C45": 14.1, "C46": -8.5, "C56": 0.8}, "density_g_per_cm3": 5.45, "hydrostatic_bulk_modulus_GPa": 61.1, "bulk_modulus_bounds_GPa": [61.1, 69.2], "shear_modulus_bounds_GPa": [21.9, 36.6], "universal_anisotropy_index": 3.5, "bulk_over_shear_modulus": 2.23, "young_moduli_along_x_y_z_GPa": [115, 58.7, 101], "linear_compressibilities_along_x_y_z_per_TPa": [3.8, 8.34, 4.2], "longitudinal_sound_speed_km_per_s": 4.37, "transverse_sound_speed_km_per_s": 2.32, "mean_sound_speed_km_per_s": 2.59, "debye_temperature_K": 338, "minimum_lattice_thermal_conductivity_W_per_m_K": 0.96}, "ground_state": {"method": "r²SCAN", "program": "dft", "energy_above_hull_meV_per_atom": 0, "magnetic_order": "none"}, "notes_on_the_results": {"notes": ["The crystal is so anisotropic that its polycrystal's shear modulus, and what follows from that, is only a rough guide.", "The remaining notes are on the crystal's structure and ground state.", "Without spin–orbit coupling, a wide gap in r²SCAN of an oxide of Bi is typically within about 10% of the measured edge of absorption."]}, "run_times": {"this_property": ["r²SCAN relaxation in a fixed cell for the elastic constants, 13 runs (34 atoms, 60 k-points): from 31 s (4 steps) to 70 s (8 steps) on 16 vCPUs (AMD EPYC), summing to 11 min."]}}